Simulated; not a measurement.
{"formula": "Y6Mg23Co", "space_group": "Fm-3m", "property": "orbital make-up of the electronic states", "method": {"name": "r²SCAN, with Löwdin's projections of the states", "program": "our DFT code", "known_error": "In our tests on 61 crystals, our DFT code and VASP agreed within 0.05 eV on a centre and 1 point on a share nine times in ten, but another choice of orbitals often changes a share by 10 to 60% of itself, and typically moves a centre by 0.1 eV, or by 0.3 for an early metal's d and 0.7 for a metal's p."}, "notes": ["Our DFT code projects the states on free atoms' orbitals, made orthogonal by Löwdin's method, and our own script averages over energy, so counts and shares are approximate.", "A shell's centre is the mean energy of the middle 80% of its filled states, over all its element's atoms, and its marks are the means around their 10% and 90% points. Its count includes its share of the bonds, so a formally empty shell has one too.", "Energies are from the Fermi level, and states are counted down to −12 eV, or −17 for Y 4d. A shell may have gaps between its marks, so its centre is a mean and needn't be a level. Weight in a distant band can pull a mark far out, and the centre too.", "Densities of states are of both spins, and are converged to about 5%, except beside narrow peaks and in dips. Those at the Fermi level are averaged over about 0.1 eV, so beside a steep edge they take in its tail.", "The d shell of Y is wide enough to take in part of the neighbours' states, so its weight in the filled states and at the Fermi level can be too high.", "The remaining notes are on the crystal's structure and ground state.", "r²SCAN can give a metal moments that are too large, or that the real one lacks, and can choose the wrong order."], "caution": "Some of these results are doubtful; see the notes after them.", "values": {"filled_shells": {"Y 4d": {"electrons_per_atom": 2.5, "centre_eV": -1.27, "lower_mark_eV": -3.0, "upper_mark_eV": -0.2}, "Co 3d": {"electrons_per_atom": 7.9, "centre_eV": -1.89, "lower_mark_eV": -2.5, "upper_mark_eV": -1.1}}, "states_at_the_fermi_level_per_eV_per_atom": 0.61, "mean_states_per_eV_per_atom_in_ranges_from_the_fermi_level": {"−1.5 to 0 eV": 0.59, "−0.3 to 0 eV": 0.59, "0 to 0.3 eV": 0.51, "0 to 1.5 eV": 0.54}, "shares_at_the_fermi_level_percent": {"Y 4d": 42, "Co 3d": 2, "the rest": 56}, "states_at_the_fermi_level_per_eV_per_atom_of_its_element": {"Y 4d": 1.27, "Co 3d": 0.41}}, "structure": {"cell": {"a": 14.284}, "sites": [["Y", "24e", 0.31, 0, 0], ["Mg", "4a", 0, 0, 0], ["Mg", "24d", 0, 0.25, 0.25], ["Mg", "32f", 0.1204, 0.1204, 0.1204], ["Mg", "32f", 0.3301, 0.3301, 0.3301], ["Co", "4b", 0.5, 0.5, 0.5]], "relaxed_in": "r²SCAN", "starting_structure": "a guess, made by putting other elements into another crystal's structure, and relaxing or resizing it with learned potentials"}, "ground_state": {"method": "r²SCAN", "program": "our DFT code", "energy_above_hull_meV_per_atom": 0, "magnetic_order": "ferrimagnetic"}, "notes_on_the_results": {"notes": ["Within 1.5 eV of the Fermi level the density of states, per eV and atom and averaged over about 0.1 eV, is highest (0.75) at +1.15 eV. Within 1.5 eV of the Fermi level it is lowest (0.42) at +0.60 eV.", "The rest of the states lies in shells that aren't named, such as most elements' outer s, or in no orbital, as between the atoms. At the Fermi level it is so large that the named shells are a poor description. Most metals' empty p shells aren't projected on, so their neighbours' counts and shares take in part of that weight."]}, "run_times": {"this_property": ["Our DFT code, r²SCAN single point with density of states (30 atoms, 5×5×5 k-mesh, 8×8×8 k-mesh for the density of states, spin-polarised): 2.5 min on 16 vCPUs (Intel Xeon)."]}}